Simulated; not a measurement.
{"reaction": "Ir(acac)(cod) + H → Ir(cyclo[CH2CH2CHCHCH2CHCHCH])(acac) + H2", "what": "Abstraction in the gas: H takes H from C.", "abbreviations": {"acac": "acetylacetonate, C5H7O2", "cod": "1,5-cyclooctadiene, C8H12"}, "about": "One reaction of two uncharged molecules in the gas. The first is a precursor for atomic layer or chemical vapour deposition, a fragment of one or the product of its earlier exchanges, and the other a co-reactant, etchant, by-product or radical that it may meet. Such reactions run where doses overlap, and are only analogues of those on a surface. The reaction was listed by rule, so the same pair may react faster in another way, and its molecules may never have been made. Each is taken as a monomer, though some, such as BH3 and many of Al's, dimerise. Formulas show which atoms are joined, and no multiple bonds.", "method": {"program": "PySCF 2.15.1, in Gaussian basis sets with density fitting. Elements beyond Kr have scalar-relativistic core potentials, and lighter ones no relativity.", "search": "The learned potential OrbMol-v2 searched each molecule's shapes, conformers and spins. It sought the path from random guesses with the bonds half made, and by drawing the free molecules together, and followed each saddle down on both sides. Isomers of one complex are taken to interconvert freely.", "structures": "The lowest few forms of each molecule and the lowest path's saddles were relaxed in ωB97X-D3(BJ), in def2-TZVP with def2-SVP on C and H. So were that path's intermediates, and the reactants' complex and the deepest one where the potential binds them by over 34 kJ/mol, in one whole spin. That functional also gave the harmonic vibrations (by finite differences), the dipoles, the Mayer bond orders and the Hirshfeld charges, whose free atoms are spherical, spin-restricted Hartree–Fock ones.", "energies": "Single points on those structures in def2-TZVPD, with no counterpoise correction. ωB97M-V is the main method, and each molecule has the spin that is lowest in it. Open shells are unrestricted, and so is a singlet saddle, pair's complex or molecule with a partly filled d shell, where ωB97X-D3(BJ) finds that lower. Those states were tested for stability only in that functional, from which the others start. The d⁰ molecules of Cr, Ru and Os were tested too, unless a doubt says otherwise, but are taken as open shells only where all four functionals prefer that by 8 kJ/mol or more, since exact exchange favours it. Other singlet molecules are restricted and untested. r²SCAN has no exact exchange, and usually puts barriers too low. Spin–orbit coupling is left out, but for the levels of free O, OH and halogen atoms, which are from separate first-order PBE0 runs in our DFT code.", "thermal_terms": "Ideal gases at 1 bar, of rigid rotors with unscaled harmonic vibrations, each in one conformer. The entropy of modes under about 100 cm⁻¹ is damped by Grimme's formula. All the methods share these terms.", "rates": "Transition-state theory from the free reactants over each saddle, with Eckart's tunnelling. That is in series with their meeting, as hard spheres 5 Å across, and with the products' parting, by detailed balance with such a meeting (or for a single product, with its falling apart at kT/h). They're forward rates, in the limit of high pressure, with any complex in a steady state. An error of 10 kJ/mol changes one eightfold at 300 °C. The shared entropies' error can be tenfold too, and isn't in the spread."}, "known_errors": ["Against measurements on small molecules, ωB97M-V missed three of our five marks. Its reaction enthalpies are off by 7 kJ/mol on average (8%) in 27 cases with no transition metal, which passed, and by 20 (24%) in 14 with one, which missed. Its 16 rates of abstraction are off threefold on average, which passed. Its 12 other rates are off twentyfold, and their changes between like cases by 106%, which missed. The worst are its only two of transition metals: Ti(NMe2)4 with NH3 is ten million times too slow, for no known reason, and Fe(CO)4 with H2, which changes spin, 20,000 times too fast. Its 20 activation energies are off by 7 kJ/mol (42%), which missed. In that order CCSD(T), which lacks that Ti case, is off by 6%, 16%, elevenfold, eightfold and 21%. Four more cases have no calculated rate. Nearly all the rates are of silanes and germanes, and none is of Mo, W, Ru, Rh or Ir, nor of an exchange between centres, a silylation, an addition to an oxo or a transfer of O.", "In 47 random cases with a rate, most of them small, a separate search from other random starts gave one over ten times higher in 1 (2%), by 300,000 times, and over ten times lower in 2.", "DFT refines only the potential's lowest saddle for a stage, unless that fails. "], "molecules": {"Ir(acac)(cod)": {"spin": "singlet", "reacting_bonds": ["C–H 1.10 Å, order 0.94"], "charges_e": ["Ir +0.20", "C -0.07"], "dipole_D": 1.87, "symmetry_number": 2}, "H": {"spin": "doublet", "dipole_D": 0.0, "symmetry_number": 1}, "Ir(cyclo[CH2CH2CHCHCH2CHCHCH])(acac)": {"spin": "doublet", "charges_e": ["Ir +0.20"], "dipole_D": 1.95, "symmetry_number": 1}, "H2": {"spin": "singlet", "reacting_bonds": ["H–H 0.76 Å, order 1.00"], "dipole_D": 0.0, "symmetry_number": 2}}, "reaction_enthalpy_at_298_K_kJ_mol": {"ωB97M-V": -49.4, "PW6B95-D3(BJ)": -58.0, "PBE0-D3(BJ)": -48.3, "r²SCAN-D4": -69.4, "range": "21.1 kJ/mol, 37% of their mean size", "signs": "agree"}, "of_which_zero_point_kJ_mol": -11.0, "reaction_entropy_at_298_K_J_mol_K": 31.8, "ωB97M-V_reaction_free_energy_at_1_bar_kJ_mol": {"100 °C": -61.3, "200 °C": -64.8, "300 °C": -68.4, "400 °C": -72.1}, "paths": [{"whole_spin": "doublet", "tries": 208, "path": "The lowest found. A lower one may exist.", "stages": [{"saddle_between": "the reactants' complex and the products' complex, by descents on the potential, whose saddle is like this one", "imaginary_mode_cm-1": "1345i", "enthalpy_over_the_free_reactants_at_298_K_kJ_mol": {"ωB97M-V": 17.0, "PW6B95-D3(BJ)": 6.2, "PBE0-D3(BJ)": 2.5, "r²SCAN-D4": -15.1, "range": "32.1 kJ/mol, 315% of their mean size", "signs": "differ"}, "of_which_zero_point_kJ_mol": -6.7, "entropy_at_298_K_J_mol_K": -90.8, "parting": ["C–H 1.30 Å, order 0.54"], "forming": ["H–H 1.00 Å, order 0.43"], "charge_on_the_first_reactants_atoms_e": 0.04, "spin_on_them": 0.53, "structure_Å": "Ir 0.00 0.00 0.00; C -1.06 -3.77 -1.87; H -0.28 -3.76 -2.65; H -0.70 -4.43 -1.07; H -1.99 -4.17 -2.29; C -1.22 -2.37 -1.33; O -0.16 -1.87 -0.83; C -2.48 -1.75 -1.39; H -3.29 -2.32 -1.85; C -2.79 -0.46 -0.93; C -4.20 0.05 -1.08; H -4.18 0.99 -1.66; H -4.87 -0.67 -1.57; H -4.60 0.30 -0.08; O -1.99 0.36 -0.37; C 0.29 2.06 0.09; H -0.57 2.55 -0.39; C 0.08 1.56 1.40; H -0.93 1.70 1.82; C 1.19 1.39 2.43; H 0.79 1.56 3.44; H 1.97 2.15 2.28; C 1.79 -0.02 2.35; H 3.04 0.09 2.66; H 1.42 -0.69 3.14; C 1.71 -0.66 1.00; H 1.73 -1.75 1.01; C 2.08 -0.01 -0.21; H 2.35 -0.68 -1.04; C 2.70 1.38 -0.25; H 3.46 1.42 -1.05; H 3.25 1.56 0.68; C 1.64 2.46 -0.49; H 1.50 2.60 -1.57; H 1.96 3.44 -0.08; H 4.00 0.27 2.89"}], "lowest_complexes_found": [{"what": "the reactants' complex", "enthalpy_over_the_free_reactants_at_298_K_kJ_mol": {"ωB97M-V": -130.1, "PW6B95-D3(BJ)": -121.2, "PBE0-D3(BJ)": -125.5, "r²SCAN-D4": -137.6, "range": "16.4 kJ/mol, 13% of their mean size", "signs": "agree"}, "entropy_at_298_K_J_mol_K": -99.5, "parting": ["C–H 1.10 Å, order 0.94"], "forming": ["H–H 2.69 Å, order 0.00"], "other_bonds_between_the_two": ["Ir–H 1.64 Å, order 0.85"], "charge_on_the_first_reactants_atoms_e": 0.07, "spin_on_them": 0.84}]}], "rates": {"°C": [100, 200, 300, 400], "log10_rate_constant_cm3_per_molecule_and_s": {"ωB97M-V": [-13.0, -12.5, -12.2, -11.9], "PW6B95-D3(BJ)": [-11.6, -11.4, -11.2, -11.1], "PBE0-D3(BJ)": [-11.2, -11.0, -10.9, -10.8], "r²SCAN-D4": [-9.2, -9.4, -9.5, -9.6], "range": [3.8, 3.1, 2.7, 2.3]}, "ωB97M-V_log10_chance_per_collision": [-4.4, -3.9, -3.6, -3.3], "ωB97M-V_limited_at_300_°C_by": "a saddle", "ωB97M-V_tunnelling_factor_at_the_highest_saddle": [3.1, 2.0, 1.6, 1.4]}, "run_times": ["search over shapes, conformers and spins, with the learned potential OrbMol-v2, 2 runs (34 to 35 atoms): 185 to 187 s each on 16 vCPUs (AMD EPYC).", "ωB97X-D3(BJ) relaxations and vibrations, and single points in four functionals, in PySCF, 2 runs (34 to 35 atoms): 6,619 to 8,358 s each on 16 vCPUs (AMD EPYC).", "ωB97X-D3(BJ) relaxations and vibrations, and single points in four functionals, in PySCF, 2 runs (1 to 2 atoms): 3 to 8 s each on 4 vCPUs (AMD EPYC).", "search over shapes, conformers and spins, with the learned potential OrbMol-v2 (2 atoms): 12 s on 4 vCPUs (Intel Xeon).", "search for a reaction's path, with the learned potential OrbMol-v2, 2 runs (36 atoms): 1,100 to 1,245 s each on 16 vCPUs (AMD EPYC).", "ωB97X-D3(BJ) saddle search and vibrations, and single points in four functionals, in PySCF (36 atoms): 8,660 s on 16 vCPUs (AMD EPYC).", "ωB97X-D3(BJ) relaxation of a complex, its vibrations, and single points in four functionals, in PySCF (36 atoms): 8,687 s on 16 vCPUs (AMD EPYC)."]}